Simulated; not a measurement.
{"formula": "LiTaTe3O12", "space_group": "P1", "property": "Bader charges", "method": {"name": "r²SCAN, with Bader's analysis of the density", "program": "our DFT code", "known_error": "In our tests on over 100 crystals, our DFT code's and VASP's mean charges of an element differed by 0.01 e in the median, and by about 0.3 e at most, in perchlorates, where our DFT code's match a calculation with all the electrons."}, "notes": ["Sites are numbered by element in the order of the structure's list, and are given only where an element's atoms differ by 0.05 e or more.", "A Bader charge is not an oxidation state: in a salt it's usually smaller, and in an alloy it also counts how the atoms share the space.", "Our own script averages the atoms' charges, and gives any maximum of the density on a bond between two like atoms of a non-metal or metalloid to those atoms.", "The values leave out spin–orbit coupling.", "The remaining notes are on the crystal's structure and ground state.", "The gap in r²SCAN is typically 20 to 30% too narrow, by our tests."], "structure": {"cell": {"a": 5.051, "b": 5.303, "c": 7.332, "alpha": 86.44, "beta": 89.95, "gamma": 89.89}, "sites": [["Li", "1a", -0.0025, -0.0097, -0.0036], ["Ta", "1a", 0.9919, 0.5665, 0.7783], ["Te", "1a", 0.4915, 0.0717, 0.7822], ["Te", "1a", 0.4993, 0.0709, 0.2888], ["Te", "1a", 0.997, 0.5663, 0.2872], ["O", "1a", 0.1139, 0.5709, 0.5292], ["O", "1a", 0.1877, 0.8827, 0.2214], ["O", "1a", 0.1869, 0.2535, 0.8505], ["O", "1a", 0.2972, 0.777, 0.8448], ["O", "1a", 0.3071, 0.3762, 0.2209], ["O", "1a", 0.3675, 0.0703, 0.5332], ["O", "1a", 0.6258, 0.0741, 0.039], ["O", "1a", 0.6761, 0.3773, 0.7334], ["O", "1a", 0.6878, 0.7625, 0.353], ["O", "1a", 0.802, 0.8894, 0.7409], ["O", "1a", 0.8095, 0.2574, 0.3506], ["O", "1a", 0.8898, 0.5846, 0.043]], "relaxed_in": "r²SCAN", "starting_structure": "a guess, made by putting other elements into another crystal's structure, and relaxing or resizing it with learned potentials"}, "values": {"mean_charges_e": {"Li": 0.9, "Ta": 3.11, "Te": 3.56, "O": -1.22}, "charges_of_unlike_sites_e": {"Te1": 3.58, "Te2": 3.53, "Te3": 3.55, "O1": -1.18, "O2": -1.25, "O3": -1.26, "O4": -1.24, "O5": -1.2, "O6": -1.2, "O7": -1.26, "O8": -1.2, "O9": -1.2, "O10": -1.24, "O11": -1.21, "O12": -1.24}, "mean_basin_volumes_Å3": {"Li": 2.9, "Ta": 8.9, "Te": 8.3, "O": 13.3}}, "ground_state": {"method": "r²SCAN", "program": "our DFT code", "energy_above_hull_meV_per_atom": 4, "magnetic_order": "none"}, "run_times": {"this_property": ["Our DFT code, r²SCAN single point with Bader charges (17 atoms, 200 k-points): 17 s on 16 vCPUs (Intel Xeon)."]}}